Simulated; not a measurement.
{"material": "a (110) superlattice of perovskite BaTiO₃ and BaZrO₃, with 3 and 1 planes of cations in turn, stress-free", "wanted": "its energy against competing phases", "series": ["a (hkl) superlattice of perovskite BaTiO₃ and BaZrO₃, with 3 and 1 planes of cations in turn, stress-free: the layers' plane changes", "a (110) superlattice of perovskite BaTiO₃ and BaZrO₃, stress-free: the number of planes of each changes", "a (110) superlattice of perovskite BaTiO₃ and another oxide, with 3 and 1 planes of cations in turn, stress-free: that oxide changes"], "method": "Plane-wave PAW DFT in VASP 6.6.1 (a patched build, r10), at 0 K and without spin, in a neutral periodic cell, Ba₈Ti₆Zr₂O₂₄. It has a cutoff of 600 eV, mostly the GW potentials, a correction for Pulay stress, and 8 k-points, moved a quarter of a step off Γ. The learned potential PET-MAD searched for distortions from 34 shaken starts, and PBEsol relaxed its lowest 3 minima and went on from the lowest. Each functional relaxed the atoms and the lattice itself, and went on downhill wherever a vibration at Γ was unstable, alone or with a strain, whose stiffness was taken from the learned potential. So only distortions with this cell's period were tried. Each other phase has its own search and relaxations, in a cell and on a k-mesh of its own. HSE06's energies are for the r²SCAN+rVV10 structures, as PBEsol's on a fine k-mesh plus the hybrid's change from it on a coarse one.", "definitions": "A formula unit is that of the undoped host, BaTiO₃, with its share of any added or missing atoms. Energies have no zero-point or thermal part, and no surfaces. A cell's framework is the bonds of the cations on Ti's sites, up to 1.3 times each one's mean length. The cell counts as its phase while it keeps most of the ideal framework's bonds, gains few others, and keeps roughly its shape, so it may be tilted, distorted, or rebuilt around a dopant. Coordinations are Hoppe's effective ones. Other compounds of these elements, which weren't tried, may lie lower.", "known_errors": ["These energies have no check against measurements for such oxides.", "No superlattice has a check against measurements.", "In four cases, finer k-meshes moved these energies by up to 1.5 meV per formula unit (6% of that difference), and HSE06's by up to 4 meV (1% of that one).", "The learned potential slightly favours polar forms. Of the first 135 cells that were searched again from another seed, two ended lower, by 1 and 4 meV per formula unit. "], "a_formula_unit_could_split_into": {"perovskite BaTiO₃": 0.75, "perovskite BaZrO₃": 0.25}, "its energy over the compounds into which it could split, in meV per formula unit": {"r²SCAN+rVV10": 16.6, "PBEsol": 18.4, "LDA": 26.1, "HSE06": 10.9, "methods_agree_on_the_sign": "yes"}, "each_phase_in_r²SCAN+rVV10": {"perovskite": {"space_group": "Pmm2", "a_b_c_A": [4.013, 4.013, 4.146], "volume_per_formula_unit_A3": 66.77, "mean_bond_A_and_coordination": {"Ba": [2.863, 11.8], "Ti": [1.947, 5.1], "Zr": [2.089, 6.0]}, "framework's_bonds": {"ideal": 48, "lost": 0, "new": 0}, "largest_shift_from_an_ideal_site_A": 0.21, "HSE06_gap_eV": 3.61}, "perovskite BaTiO₃": {"space_group": "R3m", "a_b_c_A": [4.005, 4.005, 4.007], "volume_per_formula_unit_A3": 64.27, "mean_bond_A_and_coordination": {"Ba": [2.829, 11.9], "Ti": [1.952, 5.1]}, "framework's_bonds": {"ideal": 24, "lost": 0, "new": 0}, "largest_shift_from_an_ideal_site_A": 0.19, "HSE06_gap_eV": 3.87}, "perovskite BaZrO₃": {"space_group": "I4/mcm", "a_b_c_A": [4.192, 4.197, 4.192], "volume_per_formula_unit_A3": 73.77, "mean_bond_A_and_coordination": {"Ba": [2.96, 11.9], "Zr": [2.098, 6.0]}, "framework's_bonds": {"ideal": 24, "lost": 0, "new": 0}, "largest_shift_from_an_ideal_site_A": 0.1, "HSE06_gap_eV": 4.75}}, "run_times": ["a search with the learned potential PET-MAD, 4 runs (20 to 40 atoms): 70 to 257 s each on 16 vCPUs (AMD EPYC, Intel Xeon).", "PBEsol relaxation in VASP, 7 runs (40 atoms): 359 to 801 s each on 32 vCPUs (AMD EPYC, Intel Xeon).", "PBEsol forces on displaced atoms in VASP, 3 runs (40 atoms): 1,100 to 1,924 s each on 32 vCPUs (AMD EPYC).", "r²SCAN+rVV10 relaxation in VASP (40 atoms): 1,527 s on 32 vCPUs (AMD EPYC).", "PBEsol permittivity and Born charges by perturbation theory in VASP, 2 runs (40 atoms): 2,678 to 3,157 s each on 32 vCPUs (AMD EPYC).", "r²SCAN+rVV10 forces on displaced atoms in VASP, 3 runs (40 atoms): 1,177 to 3,311 s each on 32 vCPUs (AMD EPYC, Intel Xeon).", "r²SCAN+rVV10 relaxation under constant forces in VASP (40 atoms): 1,910 s on 32 vCPUs (AMD EPYC).", "r²SCAN+rVV10 levels on a fine mesh in VASP (40 atoms): 447 s on 32 vCPUs (AMD EPYC).", "PBEsol relaxation under constant forces in VASP (40 atoms): 403 s on 32 vCPUs (AMD EPYC).", "PBEsol levels on a fine mesh in VASP, 2 runs (40 atoms): 360 to 461 s each on 32 vCPUs (AMD EPYC).", "LDA relaxation in VASP (40 atoms): 525 s on 32 vCPUs (AMD EPYC).", "LDA forces on displaced atoms in VASP, 2 runs (40 atoms): 179 to 1,157 s each on 32 vCPUs (AMD EPYC, Intel Xeon).", "LDA permittivity and Born charges by perturbation theory in VASP (40 atoms): 2,193 s on 32 vCPUs (AMD EPYC).", "LDA relaxation under constant forces in VASP (40 atoms): 365 s on 32 vCPUs (Intel Xeon).", "LDA levels on a fine mesh in VASP (40 atoms): 368 s on 32 vCPUs (AMD EPYC).", "HSE06 single point in VASP, 3 runs (20 to 40 atoms): 317 to 886 s each on 32 vCPUs (AMD EPYC).", "dielectric-dependent hybrid single point in VASP (40 atoms): 858 s on 32 vCPUs (AMD EPYC).", "PBEsol relaxation in VASP, 8 runs (20 atoms): 161 to 1,376 s each on 16 vCPUs (AMD EPYC, Intel Xeon).", "PBEsol forces on displaced atoms in VASP, 3 runs (20 atoms): 767 to 1,087 s each on 16 vCPUs (AMD EPYC).", "r²SCAN+rVV10 relaxation in VASP, 3 runs (20 atoms): 628 to 1,271 s each on 16 vCPUs (AMD EPYC, Intel Xeon).", "PBEsol permittivity and Born charges by perturbation theory in VASP, 2 runs (20 atoms): 784 to 1,120 s each on 16 vCPUs (AMD EPYC, Intel Xeon).", "r²SCAN+rVV10 forces on displaced atoms in VASP, 4 runs (20 atoms): 716 to 1,099 s each on 16 vCPUs (AMD EPYC).", "LDA relaxation in VASP, 2 runs (20 atoms): 174 to 296 s each on 16 vCPUs (AMD EPYC, Intel Xeon).", "LDA forces on displaced atoms in VASP, 2 runs (20 atoms): 508 to 547 s each on 16 vCPUs (AMD EPYC).", "PBEsol levels on a fine mesh in VASP, 2 runs (20 atoms): 147 to 291 s each on 16 vCPUs (AMD EPYC, Intel Xeon)."]}